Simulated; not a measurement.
{"material": "Cmcm YSi(010) on F-43m BeS(110)", "family": "metals on semiconductors and insulators", "design": {"substrate": "BeS", "film": "YSi", "fit": 1}, "method": "One abrupt interface between two stoichiometric slabs in vacuum, at 0 K, with the film strained to the substrate. Indices are on the axes of each space group's standard setting. Each crystal was relaxed beforehand in r²SCAN+rVV10 in VASP. The learned potential PET-MAD ranked its faces and endings, and with D3 chose the arrangement, and but for magnetic metals and some other magnets set the film's thinning and inner displacements and each slab's far face, which DFT holds as they are. r²SCAN+rVV10 in our DFT code (PAW, 480 eV, dipole correction) relaxed up to 6 Å on each side of the interface, and the same atoms of each slab alone, for up to three pairs of endings. The values are those of the pair with the highest work of separation less the cost of its two cuts, which is the potential's less what the bare slabs gain in DFT. Band edges are those of the unstrained bulk crystals in HSE06, plus any spin–orbit shift from r²SCAN in VASP, lined up by the atoms' potentials in each slab's middle, and followed to the interface along any field there.", "check_against_measurements": {"summary": "The barriers were compared with published measurements on 249 pairs, whatever face was measured and with a pair's two barriers related by its measured gap, and were 0.45 eV off for electrons and 0.53 for holes (root mean square), with the largest misses on wide gaps. Their differences between two substrates under one metal beat predicting none, though for electrons only narrowly without the gaps of over 5 eV, but those between two metals on one substrate didn't: they were 0.44 eV off against 0.38, though 70% of those measured at 0.2 eV or more had the right sign. The works were compared with those of 62 pairs, mostly from liquid drops on ceramics or glass and then raised by 28% (the median by which the solid metals' calculated surface energies exceed their liquids' measured surface tensions), and were 0.76 J/m² too high on average, most of all on nitrides, SiC and diamond, and their differences were worse than predicting none (1.04 against 0.54 J/m²). The dipole is unchecked. Where two metals' barriers were calculated to differ by 0.65 eV or more, the measured difference was typically a third of that, so a ranking of metals is the calculation's, and may not hold in real contacts. The 25 electron barriers that were calculated at 0.6 eV or less, with 1.5 eV or more for holes, were 0.5 eV too low on average. About a fifth of the library was added after this comparison: most of its magnets, ordered alloys and semimetals, every crystal of over 24 atoms, and those with Pr, Nd or a noble gas. Eleven electron barriers with those metals, seven of them Cr's, were then 0.77 eV off, or 0.43 without Cr on BN, which was 2.2 eV too low. Three more were stopped unfinished.", "properties": {"electron barrier": {"bar": "missed, with an error in a change of substrate of 0.63 eV, against a bar of 0.40 and 1.31 for predicting no change", "least_change_taken_as_resolved": "0.65 eV"}, "hole barrier": {"bar": "missed, with an error in a change of substrate of 0.80 eV, against a bar of 0.40 and 1.71 for predicting no change", "least_change_taken_as_resolved": "0.8 eV"}}, "failed": {"a barrier's change between two metals on one substrate": "an error of 0.44 eV, against a bar of 0.40 and 0.38 for predicting no change", "work of separation": "an error in a change of 1.04 J/m², against a bar of 0.45 and 0.54 for predicting no change"}}, "known_limit": "Against measurements of liquid metals on crystals with a gap, this method's works of separation did worse than predicting no change. They are those of ideal, clean faces, and can be many times the measured ones, above all on diamond, SiC and nitrides. Our DFT code often warns that a k-mesh, which is shifted off Γ, lacks the crystal's symmetry. For 107 bulk crystals with that warning, the HSE06 gaps were within 0.1 eV of VASP's. Its effect on the slabs is untested.", "warnings": ["Nothing tests how far the two crystals would react in time, or whether this interface could be grown. Other faces, endings or oxygen contents can give very different values."], "substrate": {"formula": "BeS", "space_group": "F-43m", "lattice_lengths_A": [4.865, 4.865, 4.865], "face": "(110)", "cells_in_the_ending": 1, "outer_planes_before_relaxing": "BeS, BeS at 1.7 Å", "on_the_relaxed_bare_face": "each element's outermost atom lies at a depth of 0.0 Å for S and 0.5 Å for Be", "hse06_gap_eV": 4.08, "r2scan_rvv10_gap_without_spin_orbit_coupling_eV": 3.53, "spin_orbit_coupling_included": false, "bare_ionisation_energy_eV": 7.17, "bare_electron_affinity_eV": 3.1}, "film": {"formula": "YSi", "space_group": "Cmcm", "lattice_lengths_A": [4.276, 10.526, 3.837], "face": "(010)", "cells_in_the_ending": 1, "outer_planes_before_relaxing": "Y, Si at 0.7 Å, Si at 2.3 Å, Y at 3.0 Å", "on_the_relaxed_bare_face": "each element's outermost atom lies at a depth of 0.0 Å for Y and 0.6 Å for Si", "note": "The lattice lengths are the unstrained crystal's, and the bare levels the strained film's.", "bare_work_function_eV": 2.47}, "fit": "6 cells of YSi(010) on 6 of BeS(110), with [100] along [1-1-1], in 100.4 Å² and 204 atoms; the film is strained by +3.5% and −1.5% in the plane and +0.0% along its normal", "values": {"electron_barrier_eV": 0.76, "hole_barrier_eV": 3.32, "work_of_separation_J_per_m2": 0.72, "shortest_distance_across_A": 2.66, "interface_dipole_eV": -1.39}, "standard_errors": {}, "definitions": {"electron_barrier_eV": "The substrate's conduction edge less the Fermi level.", "hole_barrier_eV": "The Fermi level less the substrate's valence edge.", "work_of_separation_J_per_m2": "The energy to part the interface into two relaxed slabs, with the film still strained.", "shortest_distance_across_A": "The shortest distance between an atom of the substrate and one of the film.", "interface_dipole_eV": "How far joining raises the film's levels against the substrate's, from where a common vacuum level puts them."}, "search": ["the learned potential PET-MAD, with D3's dispersion, relaxed 32 placings, and has a work of separation of 0.94 J/m² for this one", "BeS ends, before relaxing and in one cell of its face, in BeS, BeS at 1.7 Å", "YSi ends, before relaxing and in one cell of its face, in Y, Si at 0.7 Å, Si at 2.3 Å, Y at 3.0 Å"], "other_endings": [], "bonding": "shortest distance across 2.66 Å (Y–S, the film's atom first); contacts within 1.17 times their covalent radii and 0.7 Å of both atoms' shortest: Y–S 9.0 per nm² at 2.66–3.38 Å, Y–Be 6.0 per nm² at 3.01–3.31 Å", "structure": {"cell_A": [[6.88, 4.865, 0.0], [-6.88, 9.729, 0.0], [0.0, 0.0, 48.0]], "symbols": "Be S Be S Be S Be S Be S Be S Be S Be S Be S Be S Be S Be S Be S Be S Be S Be S Be S Be S Be S Be S Be S Be S Be S Be S Be S Be S Be S Be S Be S Be S Be S Be S Be S Be S Be S Be S Be S Be S Be S Be S Be S Be S Be S Be S Be S Be S Be S Be S Be S Be S Be S Be S Be S Be S Be S Be S Be S Be S Be S Be S Be S Be S Be S Be S Be S Be S Y Si Si Y Y Si Si Y Y Si Si Y Y Si Si Y Y Si Si Y Y Si Si Y Y Si Si Y Y Si Si Y Y Si Si Y Y Si Si Y Y Si Si Y Y Si Si Y Y Si Si Y Y Si Si Y Y Si Si Y Y Si Si Y Y Si Si Y Y Si Si Y", "substrate_atoms": 132, "positions_from_the_learned_potential_A": [[3.44, 9.39, 7.93], [-1.72, 8.45, 7.44], [-1.72, 7.3, 9.19], [-3.44, 6.08, 9.25], [3.44, 9.73, 10.98], [-1.72, 8.51, 10.95], [-1.72, 7.3, 12.67], [-3.44, 6.08, 12.67], [3.44, 9.73, 14.39], [-1.72, 8.51, 14.39], [-1.72, 7.3, 16.11], [-3.44, 6.08, 16.11], [3.44, 9.73, 17.83], [-1.72, 8.51, 17.83], [-1.72, 7.3, 19.55], [-3.44, 6.08, 19.55], [3.44, 9.72, 21.2], [-1.73, 8.54, 21.24], [-1.72, 7.3, 22.89], [-3.44, 6.13, 22.91], [3.48, 9.58, 24.29], [-1.74, 8.47, 24.6], [-3.44, 9.39, 7.93], [-1.72, 13.32, 7.44], [-1.72, 12.16, 9.19], [-3.44, 10.95, 9.25], [-3.44, 9.73, 10.98], [-1.72, 13.37, 10.95], [-1.72, 12.16, 12.67], [-3.44, 10.95, 12.67], [-3.44, 9.73, 14.39], [-1.72, 13.38, 14.39], [-1.72, 12.16, 16.11], [-3.44, 10.95, 16.11], [-3.44, 9.73, 17.83], [5.16, 3.65, 17.83], [-1.72, 12.16, 19.55], [-3.44, 10.95, 19.55], [-3.45, 9.75, 21.24], [5.15, 3.65, 21.29], [-1.77, 12.15, 22.97], [-3.47, 10.94, 23.04], [-3.51, 9.63, 24.7], [5.14, 3.66, 24.7], [-0.0, 14.26, 7.93], [1.72, 3.59, 7.44], [1.72, 2.43, 9.19], [0.0, 1.22, 9.25], [0.0, 14.59, 10.98], [1.72, 3.64, 10.95], [1.72, 2.43, 12.67], [-0.0, 1.22, 12.67], [0.0, 14.59, 14.39], [1.72, 3.65, 14.39], [1.72, 2.43, 16.11], [0.0, 1.22, 16.11], [-0.0, 14.59, 17.83], [1.72, 3.65, 17.83], [1.72, 2.43, 19.55], [0.0, 1.22, 19.55], [6.87, 4.87, 21.21], [1.73, 3.66, 21.3], [1.74, 2.45, 22.99], [0.02, 1.25, 22.99], [0.03, 14.25, 24.22], [1.69, 3.65, 24.82], [-0.0, 4.53, 7.93], [1.72, 8.45, 7.44], [1.72, 7.3, 9.19], [0.0, 6.08, 9.25], [0.0, 4.86, 10.98], [1.72, 8.51, 10.95], [1.72, 7.3, 12.67], [-0.0, 6.08, 12.67], [0.0, 4.86, 14.39], [1.72, 8.51, 14.39], [1.72, 7.3, 16.11], [0.0, 6.08, 16.11], [0.0, 4.86, 17.83], [1.72, 8.51, 17.83], [1.72, 7.3, 19.55], [-0.0, 6.08, 19.55], [0.01, 4.86, 21.2], [1.73, 8.52, 21.28], [1.78, 7.34, 22.99], [0.04, 6.14, 22.95], [0.02, 4.54, 24.15], [1.79, 8.59, 24.79], [-0.0, 9.39, 7.93], [-5.16, 8.45, 7.44], [-5.16, 7.3, 9.19], [0.0, 10.95, 9.25], [0.0, 9.73, 10.98], [-5.16, 8.51, 10.95], [1.72, 12.16, 12.67], [-0.0, 10.95, 12.67], [0.0, 9.73, 14.39], [-5.16, 8.51, 14.39], [1.72, 12.16, 16.11], [-0.0, 10.95, 16.11], [0.0, 9.73, 17.83], [-5.16, 8.51, 17.83], [1.72, 12.16, 19.55], [-0.0, 10.95, 19.55], [-0.01, 9.73, 21.21], [-5.17, 8.53, 21.26], [1.7, 12.18, 22.94], [-0.02, 10.95, 22.97], [-0.02, 9.49, 24.38], [-5.19, 8.35, 24.72], [3.44, 4.53, 7.93], [-1.72, 3.59, 7.44], [-1.72, 2.43, 9.19], [3.44, 6.08, 9.25], [3.44, 4.86, 10.98], [-1.72, 3.64, 10.95], [-1.72, 2.43, 12.67], [3.44, 6.08, 12.67], [3.44, 4.86, 14.39], [-1.72, 3.65, 14.39], [5.16, 7.3, 16.11], [3.44, 6.08, 16.11], [3.44, 4.86, 17.83], [-1.72, 3.65, 17.83], [5.16, 7.3, 19.55], [3.44, 6.08, 19.55], [3.44, 4.89, 21.27], [-1.71, 3.64, 21.3], [5.15, 7.28, 22.99], [3.44, 6.09, 23.11], [3.43, 4.87, 24.88], [-1.71, 3.7, 24.76], [1.31, 3.65, 40.56], [4.18, 3.24, 39.96], [3.03, 4.86, 38.4], [5.9, 4.45, 37.69], [3.03, 4.86, 35.39], [2.46, 2.02, 34.71], [4.75, 6.07, 33.12], [4.18, 3.24, 32.44], [1.32, 3.65, 30.1], [4.19, 3.23, 29.44], [3.03, 4.93, 27.79], [5.86, 4.42, 27.25], [4.75, 6.08, 40.56], [0.74, 0.81, 39.96], [-0.41, 2.43, 38.4], [2.46, 2.02, 37.69], [-0.41, 2.43, 35.39], [5.9, 4.45, 34.71], [1.31, 3.64, 33.12], [0.74, 0.8, 32.44], [4.72, 6.08, 30.12], [0.73, 0.82, 29.5], [-0.38, 2.36, 27.94], [2.49, 1.99, 27.1], [-0.98, 6.89, 40.56], [1.88, 6.48, 39.96], [0.74, 8.1, 38.4], [3.6, 7.7, 37.69], [0.74, 8.1, 35.39], [0.16, 5.26, 34.71], [2.46, 9.32, 33.12], [1.88, 6.48, 32.44], [-0.99, 6.87, 30.13], [1.87, 6.5, 29.41], [0.7, 8.12, 27.97], [3.56, 7.72, 27.08], [2.46, 9.32, 40.56], [-1.56, 4.05, 39.96], [-2.7, 5.67, 38.4], [0.16, 5.26, 37.69], [-2.7, 5.67, 35.39], [3.6, 7.7, 34.71], [-0.98, 6.88, 33.12], [-1.56, 4.05, 32.44], [2.47, 9.31, 30.12], [-1.57, 4.04, 29.39], [-2.74, 5.71, 27.88], [0.17, 5.19, 27.15], [-3.28, 10.13, 40.56], [-0.41, 9.73, 39.96], [-1.56, 11.35, 38.4], [1.31, 10.94, 37.69], [-1.56, 11.35, 35.39], [-2.13, 8.51, 34.71], [0.16, 12.56, 33.12], [-0.41, 9.72, 32.44], [-3.27, 10.15, 30.17], [-0.4, 9.73, 29.48], [-1.51, 11.32, 27.97], [1.33, 11.0, 27.12], [0.16, 12.57, 40.56], [-3.85, 7.29, 39.96], [-5.0, 8.91, 38.4], [-2.13, 8.51, 37.69], [-5.0, 8.91, 35.39], [1.31, 10.94, 34.71], [-3.27, 10.13, 33.12], [-3.85, 7.29, 32.44], [0.16, 12.55, 30.18], [-3.86, 7.29, 29.46], [-5.02, 8.97, 28.02], [-2.18, 8.59, 27.23]], "relaxed_positions_A": [[3.44, 9.39, 7.93], [-1.72, 8.45, 7.44], [-1.72, 7.3, 9.19], [-3.44, 6.08, 9.25], [3.44, 9.73, 10.98], [-1.72, 8.51, 10.95], [-1.72, 7.3, 12.67], [-3.44, 6.08, 12.67], [3.44, 9.73, 14.39], [-1.72, 8.51, 14.39], [-1.72, 7.3, 16.11], [-3.44, 6.08, 16.11], [3.44, 9.73, 17.83], [-1.72, 8.51, 17.83], [-1.72, 7.3, 19.55], [-3.44, 6.08, 19.55], [3.45, 9.71, 21.23], [-1.72, 8.52, 21.24], [-1.72, 7.29, 22.93], [-3.44, 6.11, 22.9], [3.5, 9.62, 24.36], [-1.76, 8.45, 24.6], [-3.44, 9.39, 7.93], [-1.72, 13.32, 7.44], [-1.72, 12.16, 9.19], [-3.44, 10.95, 9.25], [-3.44, 9.73, 10.98], [-1.72, 13.37, 10.95], [-1.72, 12.16, 12.67], [-3.44, 10.95, 12.67], [-3.44, 9.73, 14.39], [-1.72, 13.38, 14.39], [-1.72, 12.16, 16.11], [-3.44, 10.95, 16.11], [-3.44, 9.73, 17.83], [5.16, 3.65, 17.83], [-1.72, 12.16, 19.55], [-3.44, 10.95, 19.55], [-3.45, 9.74, 21.28], [5.15, 3.64, 21.29], [-1.75, 12.12, 23.03], [-3.46, 10.91, 23.03], [-3.51, 9.64, 24.74], [5.15, 3.66, 24.72], [-0.0, 14.26, 7.93], [1.72, 3.59, 7.44], [1.72, 2.43, 9.19], [0.0, 1.22, 9.25], [0.0, 14.59, 10.98], [1.72, 3.64, 10.95], [1.72, 2.43, 12.67], [0.0, 1.22, 12.67], [0.0, 14.59, 14.39], [1.72, 3.65, 14.39], [1.72, 2.43, 16.11], [0.0, 1.22, 16.11], [0.0, 14.59, 17.83], [1.72, 3.65, 17.83], [1.72, 2.43, 19.55], [0.0, 1.22, 19.55], [6.87, 4.86, 21.24], [1.73, 3.65, 21.28], [1.76, 2.43, 23.01], [0.01, 1.23, 22.97], [0.03, 14.25, 24.25], [1.71, 3.59, 24.81], [-0.0, 4.53, 7.93], [1.72, 8.45, 7.44], [1.72, 7.3, 9.19], [0.0, 6.08, 9.25], [0.0, 4.86, 10.98], [1.72, 8.51, 10.95], [1.72, 7.3, 12.67], [0.0, 6.08, 12.67], [0.0, 4.86, 14.39], [1.72, 8.51, 14.39], [1.72, 7.3, 16.11], [0.0, 6.08, 16.11], [0.0, 4.86, 17.83], [1.72, 8.51, 17.83], [1.72, 7.3, 19.55], [0.0, 6.08, 19.55], [0.02, 4.86, 21.24], [1.73, 8.51, 21.27], [1.79, 7.35, 23.03], [0.04, 6.12, 22.96], [0.04, 4.55, 24.21], [1.82, 8.6, 24.79], [-0.0, 9.39, 7.93], [-5.16, 8.45, 7.44], [-5.16, 7.3, 9.19], [0.0, 10.95, 9.25], [0.0, 9.73, 10.98], [-5.16, 8.51, 10.95], [1.72, 12.16, 12.67], [0.0, 10.95, 12.67], [0.0, 9.73, 14.39], [-5.16, 8.51, 14.39], [1.72, 12.16, 16.11], [0.0, 10.95, 16.11], [0.0, 9.73, 17.83], [-5.16, 8.51, 17.83], [1.72, 12.16, 19.55], [0.0, 10.95, 19.55], [-0.01, 9.73, 21.27], [-5.17, 8.51, 21.25], [1.68, 12.14, 22.95], [-0.03, 10.91, 23.01], [-0.06, 9.53, 24.59], [-5.2, 8.33, 24.71], [3.44, 4.53, 7.93], [-1.72, 3.59, 7.44], [-1.72, 2.43, 9.19], [3.44, 6.08, 9.25], [3.44, 4.86, 10.98], [-1.72, 3.64, 10.95], [-1.72, 2.43, 12.67], [3.44, 6.08, 12.67], [3.44, 4.86, 14.39], [-1.72, 3.65, 14.39], [5.16, 7.3, 16.11], [3.44, 6.08, 16.11], [3.44, 4.86, 17.83], [-1.72, 3.65, 17.83], [5.16, 7.3, 19.55], [3.44, 6.08, 19.55], [3.45, 4.88, 21.32], [-1.71, 3.63, 21.29], [5.15, 7.28, 23.03], [3.44, 6.08, 23.12], [3.41, 4.83, 24.93], [-1.7, 3.69, 24.77], [1.31, 3.65, 40.58], [4.17, 3.24, 39.97], [3.03, 4.86, 38.42], [5.89, 4.46, 37.71], [3.03, 4.86, 35.41], [2.46, 2.02, 34.73], [4.75, 6.08, 33.14], [4.17, 3.24, 32.46], [1.32, 3.65, 30.09], [4.19, 3.22, 29.49], [3.04, 4.92, 27.74], [5.87, 4.42, 27.27], [4.75, 6.08, 40.58], [0.73, 0.81, 39.97], [-0.41, 2.43, 38.42], [2.45, 2.02, 37.71], [-0.41, 2.43, 35.41], [5.9, 4.46, 34.73], [1.31, 3.64, 33.14], [0.73, 0.81, 32.46], [4.72, 6.08, 30.12], [0.73, 0.82, 29.52], [-0.4, 2.37, 27.92], [2.49, 1.97, 27.13], [-0.99, 6.89, 40.58], [1.88, 6.49, 39.97], [0.73, 8.11, 38.42], [3.6, 7.7, 37.71], [0.74, 8.11, 35.41], [0.16, 5.27, 34.73], [2.46, 9.32, 33.14], [1.88, 6.48, 32.46], [-0.98, 6.87, 30.13], [1.87, 6.51, 29.45], [0.71, 8.11, 27.94], [3.58, 7.73, 27.09], [2.45, 9.33, 40.58], [-1.56, 4.06, 39.97], [-2.71, 5.67, 38.42], [0.16, 5.27, 37.71], [-2.7, 5.67, 35.41], [3.6, 7.7, 34.73], [-0.98, 6.89, 33.14], [-1.56, 4.05, 32.46], [2.46, 9.32, 30.13], [-1.56, 4.03, 29.43], [-2.73, 5.7, 27.86], [0.13, 5.22, 27.16], [-3.28, 10.14, 40.58], [-0.41, 9.73, 39.97], [-1.56, 11.35, 38.42], [1.31, 10.94, 37.71], [-1.56, 11.35, 35.41], [-2.13, 8.51, 34.73], [0.16, 12.56, 33.14], [-0.41, 9.73, 32.46], [-3.27, 10.15, 30.17], [-0.39, 9.73, 29.48], [-1.54, 11.34, 27.92], [1.34, 11.0, 27.1], [0.16, 12.57, 40.58], [-3.85, 7.3, 39.97], [-5.0, 8.92, 38.42], [-2.13, 8.51, 37.71], [-5.0, 8.92, 35.41], [1.31, 10.94, 34.73], [-3.28, 10.13, 33.14], [-3.85, 7.29, 32.46], [0.16, 12.56, 30.17], [-3.86, 7.3, 29.48], [-5.0, 8.97, 28.0], [-2.16, 8.6, 27.23]], "largest_force_eV_per_A": 0.059}, "run_times": ["structure search with the learned potential PET-MAD and D3 (204 atoms): 428 s on 16 vCPUs (AMD EPYC).", "r²SCAN+rVV10 potentials and edges of a bulk crystal in our DFT code (2 atoms): 4 s on 16 vCPUs (AMD EPYC).", "HSE06 band edges of a bulk crystal in our DFT code (2 atoms): 6 s on 16 vCPUs (AMD EPYC).", "r²SCAN+rVV10 relaxation of a slab in our DFT code, 2 runs (132 to 204 atoms): 70 to 553 s each on 16 vCPUs (AMD EPYC, Intel Xeon).", "r²SCAN+rVV10 single point of a slab in our DFT code, 2 runs (132 to 204 atoms): 203 to 441 s each on 16 vCPUs (Intel Xeon).", "r²SCAN+rVV10 relaxation of a slab in our DFT code (72 atoms): 308 s on 16 vCPUs (Intel Xeon).", "r²SCAN+rVV10 single point of a slab in our DFT code (72 atoms): 503 s on 16 vCPUs (Intel Xeon)."]}